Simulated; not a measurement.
{"material": "amorphous Si₈₀Al₂₀ oxynitride with 10% N", "family": "silicate, aluminate and oxynitride glasses", "design": {"Al": 20, "Mg": 0, "Sr": 0, "La": 0, "Y": 0, "Sc": 0, "Ta": 0, "Ti": 0, "nitrogen": 10}, "nominal_atomic_percent": {"Si": 28.48, "Al": 7.12, "O": 57.97, "N": 6.44}, "method": "One small cell of this glass, which a learned potential quenched from the melt. r²SCAN in the DFT code relaxed the atoms without spin, in a cell whose volume the potential had set, and HSE06 was run on the result. A gap lies between a cell's highest filled and lowest empty levels at Γ, so tail and defect states count. The formation energy is from the elements' crystals and O₂ and N₂ molecules, with no correction. The quench is many orders of magnitude faster than any real melt's, and the glass has no hydrogen or pores, so a deposited film may be denser or lighter. This composition may crystallise, unmix or lose nitrogen when it is really melted.", "check_against_measurements": "None of these values has been checked against measurements.", "atoms_in_the_cell": {"Al": 6, "N": 6, "O": 46, "Si": 23}, "shows_crystalline_order": false, "formation_energy_ev_per_atom": -2.686, "r2scan_gap_ev": 4.018, "hse06_gap_ev": 4.983, "relaxation": {"converged": true, "steps": 6, "energy_change_ev": -0.103, "largest_force_left_ev_per_angstrom": 0.021}, "structure_from_the_learned_potential": {"cubic_cell_side_angstrom": 10.437, "positions_angstrom": {"Al": [[2.153, 3.26, 5.65], [7.908, 3.192, 3.787], [4.088, 8.285, 7.111], [4.91, 6.834, 4.442], [4.298, 0.913, 5.96], [3.973, 4.295, 10.427]], "N": [[2.922, 1.201, 2.064], [1.85, 3.067, 3.852], [2.427, 4.138, 1.205], [4.48, 2.959, 2.68], [3.112, 8.128, 8.673], [9.241, 7.336, 3.811]], "O": [[1.553, 6.612, 3.034], [4.883, 9.94, 9.623], [1.957, 6.598, 0.338], [0.473, 0.471, 1.112], [4.549, 0.734, 4.313], [5.101, 5.041, 1.063], [2.639, 1.705, 6.386], [2.892, 4.507, 6.502], [0.009, 0.981, 4.598], [6.921, 4.22, 2.835], [7.421, 1.523, 3.753], [8.266, 0.845, 1.302], [3.569, 7.94, 4.254], [7.282, 0.074, 8.612], [0.658, 10.396, 6.915], [0.011, 5.358, 4.852], [9.28, 9.168, 0.023], [4.65, 3.032, 9.433], [7.221, 2.669, 8.514], [5.259, 1.728, 7.096], [6.458, 7.353, 3.845], [3.357, 9.844, 6.49], [4.407, 6.635, 6.41], [5.434, 4.371, 7.41], [8.006, 7.315, 1.459], [0.317, 3.149, 5.822], [9.392, 1.252, 9.465], [4.611, 5.328, 3.712], [1.66, 9.304, 2.906], [9.58, 4.904, 7.435], [9.586, 3.115, 3.238], [3.486, 5.489, 8.874], [9.056, 6.774, 9.389], [5.739, 0.496, 2.006], [1.016, 8.067, 5.1], [2.505, 0.358, 8.77], [8.204, 3.921, 5.369], [9.526, 7.345, 6.77], [10.401, 5.373, 1.925], [2.633, 9.424, 0.562], [7.702, 9.431, 2.99], [5.692, 8.837, 7.39], [9.11, 9.453, 5.494], [6.885, 8.209, 9.707], [1.022, 6.413, 8.353], [8.854, 1.298, 6.868]], "Si": [[0.285, 2.503, 4.144], [9.871, 6.398, 8.034], [7.292, 0.478, 2.556], [8.312, 7.852, 10.384], [4.53, 1.258, 2.787], [9.817, 0.365, 5.975], [9.472, 0.32, 0.372], [4.091, 5.221, 7.25], [1.555, 5.552, 1.506], [2.048, 8.069, 3.839], [1.902, 10.352, 1.671], [8.187, 1.367, 8.359], [5.353, 4.432, 2.569], [10.315, 6.082, 3.406], [3.303, 9.576, 9.561], [2.344, 6.739, 9.192], [9.615, 4.385, 5.914], [2.768, 2.922, 2.42], [7.754, 7.823, 3.018], [5.635, 2.893, 8.148], [6.188, 9.37, 8.812], [9.818, 8.016, 5.319], [2.166, 0.339, 7.212]]}}, "structure_relaxed_by_dft": {"cubic_cell_side_angstrom": 10.437, "positions_angstrom": {"Al": [[2.145, 3.247, 5.637], [7.886, 3.195, 3.788], [4.106, 8.27, 7.125], [4.92, 6.825, 4.421], [4.338, 0.905, 5.953], [4.009, 4.287, 0.02]], "N": [[2.919, 1.194, 2.06], [1.84, 3.048, 3.835], [2.434, 4.132, 1.202], [4.486, 2.957, 2.653], [3.117, 8.127, 8.684], [9.243, 7.349, 3.811]], "O": [[1.56, 6.606, 3.052], [4.877, 9.958, 9.59], [1.952, 6.59, 0.339], [0.467, 0.456, 1.119], [4.542, 0.74, 4.299], [5.098, 5.076, 1.087], [2.663, 1.695, 6.378], [2.909, 4.489, 6.483], [10.407, 0.998, 4.583], [6.899, 4.259, 2.887], [7.378, 1.534, 3.747], [8.271, 0.875, 1.314], [3.584, 7.952, 4.264], [7.292, 0.058, 8.607], [0.666, 10.416, 6.902], [10.418, 5.352, 4.836], [9.25, 9.169, 0.043], [4.672, 3.033, 9.455], [7.234, 2.665, 8.525], [5.264, 1.72, 7.122], [6.472, 7.336, 3.843], [3.383, 9.841, 6.514], [4.404, 6.627, 6.42], [5.447, 4.363, 7.409], [7.986, 7.292, 1.454], [0.31, 3.149, 5.81], [9.402, 1.234, 9.463], [4.571, 5.329, 3.717], [1.675, 9.297, 2.899], [9.584, 4.914, 7.436], [9.563, 3.121, 3.229], [3.484, 5.489, 8.864], [9.053, 6.79, 9.38], [5.738, 0.486, 1.989], [1.022, 8.074, 5.103], [2.487, 0.356, 8.775], [8.199, 3.892, 5.39], [9.542, 7.353, 6.766], [10.405, 5.381, 1.935], [2.637, 9.421, 0.562], [7.708, 9.432, 2.971], [5.714, 8.81, 7.38], [9.115, 9.461, 5.504], [6.864, 8.207, 9.72], [1.022, 6.424, 8.351], [8.849, 1.298, 6.875]], "Si": [[0.265, 2.521, 4.12], [9.87, 6.403, 8.034], [7.282, 0.487, 2.547], [8.29, 7.852, 10.389], [4.541, 1.255, 2.766], [9.819, 0.386, 5.968], [9.458, 0.317, 0.383], [4.096, 5.208, 7.25], [1.558, 5.536, 1.506], [2.061, 8.066, 3.841], [1.899, 10.352, 1.667], [8.19, 1.36, 8.372], [5.343, 4.45, 2.579], [10.323, 6.102, 3.406], [3.303, 9.588, 9.56], [2.351, 6.735, 9.197], [9.601, 4.377, 5.914], [2.779, 2.91, 2.407], [7.755, 7.827, 3.002], [5.646, 2.891, 8.168], [6.187, 9.365, 8.809], [9.819, 8.029, 5.319], [2.178, 0.346, 7.203]]}}, "run_times": ["a learned potential's quench at 7 K/ps in LAMMPS, 4 melts to a run, 4 runs (399 atoms): 3,912 to 4,726 s each on 4 vCPUs (AMD EPYC).", "a learned potential's quench of 6 small cells in LAMMPS (79 atoms): 247 s on 4 vCPUs (AMD EPYC).", "r²SCAN relaxation, 6 runs (79 to 81 atoms): 22 to 45 s each on 16 vCPUs (AMD EPYC, Intel Xeon).", "r²SCAN single point, 6 runs (79 to 81 atoms): 5 to 18 s each on 16 vCPUs (AMD EPYC, Intel Xeon).", "HSE06 single point, 6 runs (79 to 81 atoms): 12 to 35 s each on 16 vCPUs (AMD EPYC, Intel Xeon)."]}